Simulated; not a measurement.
{"formula": "Fr3MgH5", "space_group": "I4/mcm", "property": "relaxed structure and formation energy", "method": {"name": "r²SCAN+rVV10", "program": "dft", "known_error": "On compounds with a large volume per atom in our tests, it missed measured formation enthalpies by 0.06 eV per atom and volumes by 1.7% on average."}, "notes": ["A learned potential took the relaxation's first steps, and DFT finished it. No distortion of lower symmetry was looked for, except any that an order of spins or orbitals brings, so the crystal may be unstable against one.", "The values with spin–orbit coupling rest on a further run, with no atom moved. All the others leave it out.", "The hull is built from a list of measured and predicted phases of these elements, in the same method. Most of those were relaxed by a learned potential and then loosely by DFT, which in a few left the potential's cell as it was.", "The formation energy leaves out zero-point energy, which matters with so much hydrogen.", "A label such as Fr1 counts that element's sites, in the structure's order.", "The formation energy is relative to bcc Fr (a calculated form, as the solid has never been made), hcp Mg and H₂ molecules.", "Our list of phases has no other structure of this formula, so none was compared.", "Nearly all the compounds of Fr from which the hull is built are copies of like elements' compounds, so a missing competing phase is likelier than usual.", "Francium has no stable isotope, so this crystal is radioactive.", "The gap in r²SCAN+rVV10 is typically 20 to 30% too narrow, by our tests."], "structure": {"cell": {"a": 8.373, "c": 12.809}, "sites": [["Fr", "4a", 0, 0, 0.25], ["Fr", "8h", 0.1796, 0.6796, 0], ["Mg", "4b", 0, 0.5, 0.25], ["H", "4c", 0, 0, 0], ["H", "16l", 0.1259, 0.6259, 0.3357]], "relaxed_in": "r²SCAN+rVV10", "before_relaxation": {"source": "a guess, made by putting other elements into another crystal's structure, with its cell estimated from like compounds, by learned potentials and a fit to DFT's volumes", "space_group": "I4/mcm", "cell": {"a": 8.47, "c": 13.029}, "sites": [["Fr", "4a", 0, 0, 0.25], ["Fr", "8h", 0.1781, 0.6781, 0], ["Mg", "4b", 0, 0.5, 0.25], ["H", "4c", 0, 0, 0], ["H", "16l", 0.1256, 0.6256, 0.3375]]}}, "values": {"formation_energy_eV_per_atom": -0.301, "energy_above_hull_meV_per_atom": 0, "band_gap_eV": 2.6, "gap_is_direct": true, "least_direct_gap_eV": 2.6, "density_g_per_cm3": 5.17, "volume_Å3_per_atom": 24.95, "magnetic_order": "none", "formation_energy_with_spin_orbit_eV_per_atom": -0.303, "band_gap_with_spin_orbit_eV": 2.6, "least_direct_gap_with_spin_orbit_eV": 2.6, "dimensions_of_bonding": 3, "is_polar": false, "nearest_neighbours_Å": {"Mg–H": 1.85, "Fr–H": 3.08}, "neighbours": {"Fr1": "10 H (2 at 3.20 and 8 at 3.48 Å)", "Fr2": "8 H (2 at 3.08, 2 at 3.12 and 4 at 3.34 Å)", "Mg": "4 H at 1.85 Å [MgH₄ tetrahedron]", "H1": "6 Fr (4 at 3.08 and 2 at 3.20 Å)", "H2": "1 Mg at 1.85 Å and 5 Fr (1 at 3.12, 2 at 3.34 and 2 at 3.48 Å)"}, "shortest_distances_of_other_pairs_Å": {"Fr–Mg": 3.84}, "lowest_mixture_of_other_formulas": [{"formula": "Fr4Mg3H10", "space_group": "Cmce", "share_of_atoms": 0.63, "formation_energy_eV_per_atom": -0.337, "structure_is_by_analogy": true}, {"formula": "FrH", "space_group": "Fm-3m", "share_of_atoms": 0.37, "formation_energy_eV_per_atom": -0.226, "structure_is_by_analogy": true}], "energy_above_that_mixture_meV_per_atom": -5}, "notes_on_the_results": {"notes": ["The relaxed crystal is itself among the listed phases, one built by analogy with a form of Cs₃MgH₅.", "No moments survive from a start with parallel spins.", "The band gap is direct, at Γ."]}, "run_times": {"relaxation_and_ground_state": ["The learned potential PET-MAD, first guess at the structure, which DFT may not use (18 atoms): 11 s on 4 vCPUs (AMD EPYC).", "r²SCAN+rVV10 single point, 2 runs (18 atoms): 1.7 min (16 k-points) and 1.9 min (3×3×3 k-mesh, spin-polarised) on 4 vCPUs (Intel Xeon).", "r²SCAN+rVV10 single point (18 atoms, 5×5×5 k-mesh): 14 s on 16 vCPUs (Intel Xeon).", "r²SCAN+rVV10 relaxation (18 atoms, 3×3×3 k-mesh, 5 steps): 65 s on 16 vCPUs (Intel Xeon).", "r²SCAN+rVV10 single point with band energies (18 atoms, 3×3×3 k-mesh, bands at 37 k-points): 11 s on 16 vCPUs (AMD EPYC).", "r²SCAN+rVV10 single point with band energies (18 atoms, 3×3×3 k-mesh, bands at 3 k-points): 43 s on 4 vCPUs (Intel Xeon).", "r²SCAN+rVV10+SOC single point with band energies (18 atoms, 16 k-points, bands at 9 k-points): 70 s on 16 vCPUs (Intel Xeon).", "Together these used 61 vCPU-minutes."]}}